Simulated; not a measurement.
{"material": "Imm2 Cu₂GeTe₃(010) on P2₁/m TiS₃(001)", "family": "metals on semiconductors and insulators", "design": {"substrate": "TiS3", "film": "Cu2GeTe3", "fit": 1}, "method": "One abrupt interface between two stoichiometric slabs in vacuum, at 0 K, with the film strained to the substrate. Indices are on the axes of each space group's standard setting. Each crystal was relaxed beforehand in r²SCAN+rVV10 in VASP. The learned potential PET-MAD ranked its faces and endings, and with D3 chose the arrangement, and but for magnetic metals and some other magnets set the film's thinning and inner displacements and each slab's far face, which DFT holds as they are. r²SCAN+rVV10 in our DFT code (PAW, 480 eV, dipole correction) relaxed up to 6 Å on each side of the interface, and the same atoms of each slab alone, for up to three pairs of endings. The values are those of the pair with the highest work of separation less the cost of its two cuts, which is the potential's less what the bare slabs gain in DFT. Band edges are those of the unstrained bulk crystals in HSE06, plus any spin–orbit shift from r²SCAN in VASP, lined up by the atoms' potentials in each slab's middle, and followed to the interface along any field there.", "check_against_measurements": {"summary": "The barriers were compared with published measurements on 249 pairs, whatever face was measured and with a pair's two barriers related by its measured gap, and were 0.45 eV off for electrons and 0.53 for holes (root mean square), with the largest misses on wide gaps. Their differences between two substrates under one metal beat predicting none, though for electrons only narrowly without the gaps of over 5 eV, but those between two metals on one substrate didn't: they were 0.44 eV off against 0.38, though 70% of those measured at 0.2 eV or more had the right sign. The works were compared with those of 62 pairs, mostly from liquid drops on ceramics or glass and then raised by 28% (the median by which the solid metals' calculated surface energies exceed their liquids' measured surface tensions), and were 0.76 J/m² too high on average, most of all on nitrides, SiC and diamond, and their differences were worse than predicting none (1.04 against 0.54 J/m²). The dipole is unchecked. Where two metals' barriers were calculated to differ by 0.65 eV or more, the measured difference was typically a third of that, so a ranking of metals is the calculation's, and may not hold in real contacts. The 25 electron barriers that were calculated at 0.6 eV or less, with 1.5 eV or more for holes, were 0.5 eV too low on average. About a fifth of the library was added after this comparison: most of its magnets, ordered alloys and semimetals, every crystal of over 24 atoms, and those with Pr, Nd or a noble gas. Eleven electron barriers with those metals, seven of them Cr's, were then 0.77 eV off, or 0.43 without Cr on BN, which was 2.2 eV too low. Three more were stopped unfinished.", "properties": {"electron barrier": {"bar": "missed, with an error in a change of substrate of 0.63 eV, against a bar of 0.40 and 1.31 for predicting no change", "least_change_taken_as_resolved": "0.65 eV"}, "hole barrier": {"bar": "missed, with an error in a change of substrate of 0.80 eV, against a bar of 0.40 and 1.71 for predicting no change", "least_change_taken_as_resolved": "0.8 eV"}}, "failed": {"a barrier's change between two metals on one substrate": "an error of 0.44 eV, against a bar of 0.40 and 0.38 for predicting no change", "work of separation": "an error in a change of 1.04 J/m², against a bar of 0.45 and 0.54 for predicting no change"}}, "known_limit": "Against measurements of liquid metals on crystals with a gap, this method's works of separation did worse than predicting no change. They are those of ideal, clean faces, and can be many times the measured ones, above all on diamond, SiC and nitrides.", "warnings": ["Nothing tests how far the two crystals would react in time, or whether this interface could be grown. Other faces, endings or oxygen contents can give very different values."], "caution": "Some of these results are doubtful; see the notes after them.", "substrate": {"formula": "TiS3", "space_group": "P2_1/m", "lattice_lengths_A": [4.988, 3.403, 8.81], "face": "(001)", "cells_in_the_ending": 1, "outer_planes_before_relaxing": "S₂, Ti at 1.5 Å, S at 2.4 Å", "on_the_relaxed_bare_face": "each element's outermost atom lies at a depth of 0.0 Å for S and 1.5 Å for Ti", "hse06_gap_eV": 1.09, "r2scan_rvv10_gap_without_spin_orbit_coupling_eV": 0.49, "spin_orbit_coupling_included": false, "bare_ionisation_energy_eV": 5.85, "bare_electron_affinity_eV": 4.76}, "film": {"formula": "Cu2GeTe3", "space_group": "Imm2", "lattice_lengths_A": [4.28, 12.592, 5.886], "face": "(010)", "cells_in_the_ending": 1, "outer_planes_before_relaxing": "CuTe, GeTe at 2.2 Å", "on_the_relaxed_bare_face": "each element's outermost atom lies at a depth of 0.0 Å for Te, 0.7 Å for Cu and 2.2 Å for Ge", "note": "The lattice lengths are the unstrained crystal's, and the bare levels the strained film's.", "bare_work_function_eV": 4.59}, "fit": "2 cells of Cu₂GeTe₃(010) on 3 of TiS₃(001), with [001] along [1-10], in 50.9 Å² and 96 atoms; the film is strained by +3.2% and −2.1% in the plane and −0.5% along its normal", "values": {"electron_barrier_eV": 0.3, "hole_barrier_eV": 0.78, "work_of_separation_J_per_m2": 0.27, "shortest_distance_across_A": 3.41, "interface_dipole_eV": -0.47}, "standard_errors": {"electron_barrier_eV": 0.2, "hole_barrier_eV": 0.2, "interface_dipole_eV": 0.2}, "definitions": {"electron_barrier_eV": "The substrate's conduction edge less the Fermi level.", "hole_barrier_eV": "The Fermi level less the substrate's valence edge.", "work_of_separation_J_per_m2": "The energy to part the interface into two relaxed slabs, with the film still strained.", "shortest_distance_across_A": "The shortest distance between an atom of the substrate and one of the film.", "interface_dipole_eV": "How far joining raises the film's levels against the substrate's, from where a common vacuum level puts them.", "standard_errors": "Rough allowances for tied endings, a field in a slab, charge in r²SCAN's bands or a semimetal's gap on the k-mesh. They aren't statistical, and leave out the method's own error."}, "search": ["the learned potential PET-MAD, with D3's dispersion, relaxed 32 placings, and has a work of separation of 0.30 J/m² for this one", "TiS₃ ends, before relaxing and in one cell of its face, in S₂, Ti at 1.5 Å, S at 2.4 Å", "Cu₂GeTe₃ ends, before relaxing and in one cell of its face, in CuTe, GeTe at 2.2 Å"], "other_endings": [], "bonding": "shortest distance across 3.41 Å (Te–S, the film's atom first); contacts within 1.17 times their covalent radii and 0.7 Å of both atoms' shortest: none", "structure": {"cell_A": [[3.403, 4.988, 0.0], [-6.806, 4.988, 0.0], [0.0, 0.0, 50.4]], "symbols": "S S Ti S S Ti S S S S Ti S S Ti S S S S Ti S S Ti S S S S Ti S S Ti S S S S Ti S S Ti S S S S Ti S S Ti S S S S Ti S S Ti S S S S Ti S S Ti S S S S Ti S S Ti S S Te Cu Ge Te Cu Te Te Cu Ge Te Cu Te Te Cu Ge Te Cu Te Te Cu Ge Te Cu Te", "substrate_atoms": 72, "positions_from_the_learned_potential_A": [[-5.95, 4.88, 6.73], [-2.56, 6.91, 6.74], [-0.85, 5.89, 8.24], [-4.25, 3.4, 9.14], [-2.55, 5.89, 10.0], [-2.55, 8.38, 10.89], [-0.85, 7.36, 12.38], [-4.25, 4.4, 12.41], [-2.55, 6.02, 15.44], [-2.55, 8.05, 15.47], [-0.85, 7.02, 16.96], [-4.25, 4.53, 17.86], [-2.55, 7.02, 18.73], [-5.96, 4.53, 19.63], [-4.25, 3.51, 21.12], [-0.85, 5.53, 21.15], [-2.55, 7.16, 24.18], [-2.55, 9.18, 24.21], [-4.25, 3.17, 25.7], [-0.85, 5.66, 26.59], [-2.55, 8.16, 27.46], [-2.55, 5.66, 28.36], [-4.24, 4.64, 29.85], [-0.86, 6.68, 29.84], [0.86, 4.88, 6.73], [0.84, 1.92, 6.74], [-4.25, 5.89, 8.24], [-4.25, 8.39, 9.14], [-5.95, 5.89, 10.0], [0.85, 3.39, 10.89], [-4.25, 7.36, 12.38], [2.55, 4.4, 12.41], [-5.96, 6.02, 15.44], [0.85, 3.06, 15.47], [-4.25, 7.02, 16.96], [2.55, 4.53, 17.86], [0.85, 2.03, 18.73], [0.85, 4.53, 19.63], [-4.25, 8.49, 21.12], [-4.25, 5.53, 21.15], [0.85, 2.17, 24.18], [0.85, 4.2, 24.21], [-4.25, 8.16, 25.7], [-4.24, 5.67, 26.59], [0.85, 3.17, 27.46], [-5.94, 5.66, 28.35], [2.56, 4.64, 29.82], [-4.26, 6.67, 29.87], [-2.55, 4.88, 6.73], [-2.56, 1.92, 6.74], [-0.85, 0.9, 8.24], [-0.85, 3.4, 9.14], [0.85, 5.89, 10.0], [-2.55, 3.39, 10.89], [-0.85, 2.37, 12.38], [-0.85, 4.4, 12.41], [0.85, 6.02, 15.44], [-2.55, 3.06, 15.47], [-0.85, 2.03, 16.96], [-0.85, 4.53, 17.86], [-2.55, 2.03, 18.73], [-2.55, 4.53, 19.63], [-0.85, 3.51, 21.12], [2.55, 5.53, 21.15], [-2.55, 2.17, 24.18], [-2.55, 4.2, 24.21], [-0.85, 3.17, 25.7], [-0.85, 0.68, 26.59], [-2.55, 3.17, 27.46], [0.85, 5.66, 28.35], [-0.85, 4.65, 29.87], [-0.84, 1.69, 29.84], [-2.22, 5.07, 43.67], [0.16, 4.74, 42.95], [-2.92, 4.01, 41.43], [1.22, 6.38, 41.39], [0.4, 5.1, 39.33], [-2.14, 5.19, 39.24], [1.26, 6.43, 37.33], [-3.0, 3.85, 37.23], [0.48, 5.26, 35.14], [-2.19, 5.14, 35.18], [-3.19, 3.54, 33.55], [-2.19, 8.78, 32.88], [1.18, 2.57, 43.67], [-3.24, 7.24, 42.95], [0.48, 1.51, 41.43], [-2.18, 8.87, 41.39], [-3.0, 7.59, 39.33], [1.27, 2.7, 39.24], [-2.14, 8.93, 37.32], [0.4, 1.36, 37.23], [-2.92, 7.76, 35.12], [1.22, 2.64, 35.17], [0.23, 1.01, 33.55], [1.22, 6.32, 32.93]], "relaxed_positions_A": [[-5.95, 4.88, 6.73], [-2.56, 6.91, 6.74], [-0.85, 5.89, 8.24], [-4.25, 3.4, 9.14], [-2.55, 5.89, 10.0], [-2.55, 8.38, 10.89], [-0.85, 7.36, 12.38], [-4.25, 4.4, 12.41], [-2.55, 6.02, 15.44], [-2.55, 8.05, 15.47], [-0.85, 7.02, 16.96], [-4.25, 4.53, 17.86], [-2.55, 7.02, 18.73], [-5.96, 4.53, 19.63], [-4.25, 3.51, 21.12], [-0.85, 5.53, 21.15], [-2.55, 7.16, 24.18], [-2.55, 9.18, 24.21], [-4.25, 3.17, 25.7], [-0.85, 5.66, 26.59], [-2.55, 8.16, 27.47], [-2.55, 5.67, 28.36], [-4.24, 4.64, 29.85], [-0.84, 6.69, 29.85], [0.86, 4.88, 6.73], [0.84, 1.92, 6.74], [-4.25, 5.89, 8.24], [-4.25, 8.39, 9.14], [-5.95, 5.89, 10.0], [0.85, 3.39, 10.89], [-4.25, 7.36, 12.38], [2.55, 4.4, 12.41], [-5.96, 6.02, 15.44], [0.85, 3.06, 15.47], [-4.25, 7.02, 16.96], [2.55, 4.53, 17.86], [0.85, 2.03, 18.73], [0.85, 4.53, 19.63], [-4.25, 8.49, 21.12], [-4.25, 5.53, 21.15], [0.85, 2.17, 24.18], [0.85, 4.2, 24.21], [-4.25, 8.16, 25.7], [-4.25, 5.67, 26.59], [0.85, 3.17, 27.47], [-5.95, 5.67, 28.35], [2.55, 4.65, 29.84], [-4.26, 6.68, 29.89], [-2.55, 4.88, 6.73], [-2.56, 1.92, 6.74], [-0.85, 0.9, 8.24], [-0.85, 3.4, 9.14], [0.85, 5.89, 10.0], [-2.55, 3.39, 10.89], [-0.85, 2.37, 12.38], [-0.85, 4.4, 12.41], [0.85, 6.02, 15.44], [-2.55, 3.06, 15.47], [-0.85, 2.03, 16.96], [-0.85, 4.53, 17.86], [-2.55, 2.03, 18.73], [-2.55, 4.53, 19.63], [-0.85, 3.51, 21.12], [2.55, 5.53, 21.15], [-2.55, 2.17, 24.18], [-2.55, 4.2, 24.21], [-0.85, 3.17, 25.7], [-0.85, 0.68, 26.59], [-2.55, 3.17, 27.47], [0.85, 5.66, 28.36], [-0.85, 4.66, 29.89], [-0.85, 1.7, 29.85], [-2.22, 5.07, 43.67], [0.17, 4.75, 42.96], [-2.91, 4.01, 41.44], [1.22, 6.38, 41.4], [0.4, 5.1, 39.34], [-2.13, 5.19, 39.25], [1.28, 6.44, 37.36], [-3.0, 3.85, 37.26], [0.48, 5.25, 35.17], [-2.21, 5.12, 35.19], [-3.21, 3.54, 33.56], [-2.2, 8.78, 32.91], [1.18, 2.57, 43.67], [-3.24, 7.24, 42.96], [0.49, 1.51, 41.44], [-2.18, 8.88, 41.4], [-3.0, 7.59, 39.34], [1.27, 2.7, 39.25], [-2.13, 8.94, 37.35], [0.4, 1.36, 37.26], [-2.92, 7.76, 35.16], [1.2, 2.61, 35.18], [0.22, 1.01, 33.55], [1.21, 6.33, 32.96]], "largest_force_eV_per_A": 0.023}, "notes_on_the_results": {"warnings": ["The Fermi level has reached r²SCAN's own conduction band, whose carriers hold it back, so the barriers are less sure. The edges are read just behind the relaxed atoms."]}, "run_times": ["structure search with the learned potential PET-MAD and D3 (96 atoms): 145 s on 16 vCPUs (AMD EPYC).", "r²SCAN+rVV10 potentials and edges of a bulk crystal in our DFT code (8 atoms): 4 s on 16 vCPUs (AMD EPYC).", "HSE06 band edges of a bulk crystal in our DFT code (8 atoms): 6 s on 16 vCPUs (AMD EPYC).", "r²SCAN+rVV10 relaxation of a slab in our DFT code, 3 runs (24 to 96 atoms): 28 to 170 s each on 16 vCPUs (Intel Xeon).", "r²SCAN+rVV10 single point of a slab in our DFT code, 3 runs (24 to 96 atoms): 91 to 420 s each on 16 vCPUs (Intel Xeon)."]}